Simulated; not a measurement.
{"formula": "V4CrSi3", "space_group": "I4/mcm", "property": "orbital make-up of the electronic states", "method": {"name": "r²SCAN, with Löwdin's projections of the states", "program": "our DFT code", "known_error": "In our tests on 61 crystals, our DFT code and VASP agreed within 0.05 eV on a centre and 1 point on a share nine times in ten, but another choice of orbitals often changes a share by 10 to 60% of itself, and typically moves a centre by 0.1 eV, or by 0.3 for an early metal's d and 0.7 for a metal's p."}, "notes": ["Our DFT code projects the states on free atoms' orbitals, made orthogonal by Löwdin's method, and our own script averages over energy, so counts and shares are approximate.", "A shell's centre is the mean energy of the middle 80% of its filled states, over all its element's atoms, and its marks are the means around their 10% and 90% points. Its count includes its share of the bonds, so a formally empty shell has one too.", "Energies are from the Fermi level, and states are counted down to −17 eV. A shell may have gaps between its marks, so its centre is a mean and needn't be a level. Weight in a distant band can pull a mark far out, and the centre too.", "Densities of states are of both spins, and are converged to about 5%, except beside narrow peaks and in dips. Those at the Fermi level are averaged over about 0.1 eV, so beside a steep edge they take in its tail.", "The rest of the states lies in shells that aren't named, such as most elements' outer s, or in no orbital, as between the atoms. Most metals' empty p shells aren't projected on, so their neighbours' counts and shares take in part of that weight.", "The remaining notes are on the crystal's structure and ground state.", "r²SCAN can give a metal moments that are too large, or that the real one lacks, and can choose the wrong order."], "structure": {"cell": {"a": 9.312, "c": 4.678}, "sites": [["V", "16k", 0.0765, 0.2238, 0], ["Cr", "4b", 0, 0.5, 0.25], ["Si", "4a", 0, 0, 0.25], ["Si", "8h", 0.1641, 0.6641, 0]], "relaxed_in": "r²SCAN", "starting_structure": "a guess, made by putting other elements into another crystal's structure, and relaxing or resizing it with learned potentials"}, "values": {"filled_shells": {"V 3d": {"electrons_per_atom": 4.1, "centre_eV": -1.92, "lower_mark_eV": -4.8, "upper_mark_eV": -0.4}, "Cr 3d": {"electrons_per_atom": 5.2, "centre_eV": -2.36, "lower_mark_eV": -4.6, "upper_mark_eV": -0.6}, "Si 3p": {"electrons_per_atom": 3.0, "centre_eV": -3.89, "lower_mark_eV": -7.0, "upper_mark_eV": -1.9}}, "states_at_the_fermi_level_per_eV_per_atom": 0.63, "mean_states_per_eV_per_atom_in_ranges_from_the_fermi_level": {"−1.5 to 0 eV": 0.84, "−0.3 to 0 eV": 0.62, "0 to 0.3 eV": 0.6, "0 to 1.5 eV": 0.89}, "shares_at_the_fermi_level_percent": {"V 3d": 76, "Cr 3d": 12, "Si 3p": 5, "the rest": 7}, "states_at_the_fermi_level_per_eV_per_atom_of_its_element": {"V 3d": 0.95, "Cr 3d": 0.6, "Si 3p": 0.09}}, "ground_state": {"method": "r²SCAN", "program": "our DFT code", "energy_above_hull_meV_per_atom": 0, "magnetic_order": "antiferromagnetic"}, "notes_on_the_results": {"notes": ["Within 1.5 eV of the Fermi level the density of states, per eV and atom and averaged over about 0.1 eV, is highest (1.21) at −1.20 eV. It stays above half of that from −1.83 to −0.12 eV, which reaches beyond those 1.5 eV. Within 1.5 eV of the Fermi level it is lowest (0.56) at +0.15 eV."]}, "run_times": {"this_property": ["Our DFT code, r²SCAN single point with density of states (32 atoms, 128 k-points, 686-point k-mesh for the density of states, spin-polarised): 94 s on 16 vCPUs (AMD EPYC)."]}}